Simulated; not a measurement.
{"reaction": "MoF6 + Si(OH)(NH2)3 → Mo(OSi(NH2)3)F5 + HF", "site": "Si(OH)(NH2)3 stands for a silanol on nitride. The surface is silicon nitride.", "what": "Exchange. It breaks Mo–F and H–O, and makes Mo–O and H–F.", "about": "In area-selective deposition, unwanted growth often starts at a few sites or flaws of the surface that should stay bare. This is one first reaction at such a site, of a precursor, a fragment of one, an inhibitor, a co-reactant or a by-product. The second reactant is a small molecule that stands for one site of a surface, and its other groups only cap the bonds that would go on into the solid. It's free in the gas, so it lacks the solid's stiffness, crowding and neighbouring sites, and a cap that bends round and binds can set a value or a trend. Each molecule is taken as a monomer, though some dimerise, as many of Al's do. The entropies and rates are those of two free molecules, so they don't give a chance of sticking to a surface. The reaction was listed by rule, so the same pair may react faster in another way, and its molecules may never have been made. A complex may be held by a cap, and needn't be the lowest. Formulas show which atoms were joined at the start, and no multiple bonds.", "method": {"program": "PySCF 2.15.1, in Gaussian basis sets with density fitting. Elements beyond Kr have scalar-relativistic core potentials, and lighter ones no relativity.", "search": "The learned potential OrbMol-v2 searched each molecule's shapes, conformers and spins. It sought the path from random guesses with the bonds half made, and by drawing the free molecules together, and followed each saddle down on both sides. Isomers of one complex are taken to interconvert freely.", "structures": "The lowest few forms of each molecule and the lowest path's saddles were relaxed in ωB97X-D3(BJ), in def2-TZVP with def2-SVP on C and H. So were that path's intermediates, and the reactants' complex and the deepest one where the potential binds them by over 34 kJ/mol, in one whole spin. That functional also gave the harmonic vibrations (by finite differences), the dipoles, the Mayer bond orders and the Hirshfeld charges, whose free atoms are spherical, spin-restricted Hartree–Fock ones.", "energies": "Single points on those structures in def2-TZVPD, with no counterpoise correction. ωB97M-V is the main method, and each molecule has the spin that is lowest in it. Open shells are unrestricted, and so is a singlet saddle, pair's complex or molecule with a partly filled d shell, where ωB97X-D3(BJ) finds that lower. Those states were tested for stability only in that functional, from which the others start. The d⁰ molecules of Cr, Ru and Os were tested too, unless a doubt says otherwise, but are taken as open shells only where all four functionals prefer that by 8 kJ/mol or more, since exact exchange favours it. Other singlet molecules are restricted and untested. r²SCAN has no exact exchange, and usually puts barriers too low. Spin–orbit coupling is left out, but for the levels of free O, OH and halogen atoms, which are from separate first-order PBE0 runs in our DFT code.", "thermal_terms": "Ideal gases at 1 bar, of rigid rotors with unscaled harmonic vibrations, each in one conformer. The entropy of modes under about 100 cm⁻¹ is damped by Grimme's formula. All the methods share these terms.", "rates": "Transition-state theory from the free reactants over each saddle, with Eckart's tunnelling. That is in series with their meeting, as hard spheres 5 Å across, and with the products' parting, by detailed balance with such a meeting (or for a single product, with its falling apart at kT/h). They're forward rates, in the limit of high pressure, with any complex in a steady state. An error of 10 kJ/mol changes one eightfold at 300 °C. The shared entropies' error can be tenfold too, and isn't in the spread."}, "known_errors": ["Against measurements on small molecules, ωB97M-V missed three of our five marks. Its reaction enthalpies are off by 7 kJ/mol on average (8%) in 27 cases with no transition metal, which passed, and by 20 (24%) in 14 with one, which missed. Its 16 rates of abstraction are off threefold on average, which passed. Its 12 other rates are off twentyfold, and their changes between like cases by 106%, which missed. The worst are its only two of transition metals: Ti(NMe2)4 with NH3 is ten million times too slow, for no known reason, and Fe(CO)4 with H2, which changes spin, 20,000 times too fast. Its 20 activation energies are off by 7 kJ/mol (42%), which missed. In that order CCSD(T), which lacks that Ti case, is off by 6%, 16%, elevenfold, eightfold and 21%. Four more cases have no calculated rate. Nearly all the rates are of silanes and germanes, and none is of Mo, W, Ru, Rh or Ir, nor of an exchange between centres, a silylation, an addition to an oxo or a transfer of O.", "In 47 random cases with a rate, most of them small, a separate search from other random starts gave one over ten times higher in 1 (2%), by 300,000 times, and over ten times lower in 2.", "DFT refines only the potential's lowest saddle for a stage, unless that fails. ", "No site's model was checked against a measurement on a surface. So a small difference between two sites may be chance."], "molecules": {"MoF6": {"spin": "singlet", "reacting_bonds": ["Mo–F 1.82 Å, order 0.97"], "charges_e": ["Mo +1.15"], "dipole_D": 0.0, "symmetry_number": 24}, "Si(OH)(NH2)3": {"spin": "singlet", "reacting_bonds": ["H–O 0.96 Å, order 0.94"], "dipole_D": 1.44, "symmetry_number": 1}, "Mo(OSi(NH2)3)F5": {"spin": "singlet", "reacting_bonds": ["Mo–O 1.77 Å, order 1.20"], "charges_e": ["Mo +1.10"], "dipole_D": 6.13, "symmetry_number": 1}, "HF": {"spin": "singlet", "reacting_bonds": ["H–F 0.93 Å, order 0.97"], "dipole_D": 1.9, "symmetry_number": 1}}, "reaction_enthalpy_at_298_K_kJ_mol": {"ωB97M-V": -39.5, "PW6B95-D3(BJ)": -47.4, "PBE0-D3(BJ)": -44.1, "r²SCAN-D4": -33.0, "range": "14.4 kJ/mol, 35% of their mean size", "signs": "agree"}, "of_which_zero_point_kJ_mol": -5.5, "reaction_entropy_at_298_K_J_mol_K": -23.3, "ωB97M-V_reaction_free_energy_at_1_bar_kJ_mol": {"100 °C": -30.0, "200 °C": -26.7, "300 °C": -23.4, "400 °C": -20.0}, "paths": [{"whole_spin": "singlet", "tries": 224, "path": "The lowest found. A lower one may exist.", "stages": [{"saddle_between": "the reactants' complex and the products' complex, by descents on the potential, whose saddle is like this one", "imaginary_mode_cm-1": "558i", "enthalpy_over_the_free_reactants_at_298_K_kJ_mol": {"ωB97M-V": 35.5, "PW6B95-D3(BJ)": 32.4, "PBE0-D3(BJ)": 34.5, "r²SCAN-D4": 24.8, "range": "10.7 kJ/mol, 34% of their mean size", "signs": "agree"}, "of_which_zero_point_kJ_mol": -2.8, "entropy_at_298_K_J_mol_K": -178.7, "parting": ["Mo–F 2.20 Å, order 0.52", "H–O 1.24 Å, order 0.37"], "forming": ["Mo–O 1.97 Å, order 0.80", "H–F 1.11 Å, order 0.55"], "charge_on_the_first_reactants_atoms_e": -0.08, "structure_Å": "Mo 0.00 0.00 0.00; F 0.60 -1.76 -0.15; F -1.47 1.04 0.30; F 0.46 0.95 -1.48; F 0.71 1.87 0.92; F -0.23 -0.44 1.77; F -1.23 -0.82 -1.08; N 4.67 -0.06 1.00; H 5.22 0.30 0.24; H 4.87 0.37 1.89; Si 3.22 -0.91 0.75; N 3.46 -1.84 -0.65; H 2.70 -2.35 -1.07; H 4.35 -2.29 -0.80; N 2.73 -1.55 2.25; H 3.29 -2.23 2.73; H 1.75 -1.64 2.47; O 1.93 0.14 0.37; H 1.64 1.26 0.81"}], "lowest_complexes_found": [{"what": "the products' complex", "enthalpy_over_the_free_reactants_at_298_K_kJ_mol": {"ωB97M-V": -77.0, "PW6B95-D3(BJ)": -83.5, "PBE0-D3(BJ)": -86.5, "r²SCAN-D4": -76.8, "range": "9.7 kJ/mol, 12% of their mean size", "signs": "agree"}, "entropy_at_298_K_J_mol_K": -155.3, "parting": ["Mo–F 5.32 Å, order 0.00", "H–O 3.34 Å, order 0.00"], "forming": ["Mo–O 1.78 Å, order 1.17", "H–F 0.97 Å, order 0.86"], "charge_on_the_first_reactants_atoms_e": -0.24}]}], "rates": {"°C": [100, 200, 300, 400], "log10_rate_constant_cm3_per_molecule_and_s": {"ωB97M-V": [-20.7, -19.7, -18.9, -18.4], "PW6B95-D3(BJ)": [-20.3, -19.3, -18.6, -18.1], "PBE0-D3(BJ)": [-20.6, -19.5, -18.8, -18.3], "r²SCAN-D4": [-19.2, -18.5, -17.9, -17.6], "range": [1.5, 1.2, 1.0, 0.8]}, "ωB97M-V_log10_chance_per_collision": [-11.2, -10.1, -9.4, -9.0], "ωB97M-V_limited_at_300_°C_by": "a saddle", "ωB97M-V_tunnelling_factor_at_the_highest_saddle": [1.2, 1.1, 1.1, 1.1]}, "run_times": ["search over shapes, conformers and spins, with the learned potential OrbMol-v2, 4 runs (2 to 17 atoms): 12 to 171 s each on 4 vCPUs (AMD EPYC, Intel Xeon).", "ωB97X-D3(BJ) relaxations and vibrations, and single points in four functionals, in PySCF, 2 runs (7 to 12 atoms): 212 to 222 s each on 8 vCPUs (AMD EPYC, Intel Xeon).", "ωB97X-D3(BJ) relaxations and vibrations, and single points in four functionals, in PySCF (17 atoms): 2,749 s on 16 vCPUs (AMD EPYC).", "ωB97X-D3(BJ) relaxations and vibrations, and single points in four functionals, in PySCF (2 atoms): 10 s on 4 vCPUs (AMD EPYC).", "search for a reaction's path, with the learned potential OrbMol-v2, 2 runs (19 atoms): 358 to 884 s each on 16 vCPUs (AMD EPYC, Intel Xeon).", "ωB97X-D3(BJ) saddle search and vibrations, and single points in four functionals, in PySCF (19 atoms): 1,871 s on 16 vCPUs (AMD EPYC).", "ωB97X-D3(BJ) relaxation of a complex, its vibrations, and single points in four functionals, in PySCF (19 atoms): 2,266 s on 16 vCPUs (AMD EPYC)."]}